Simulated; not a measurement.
{"series": "Ordered monolayers: R = octyl; bare Pt(111); 3.75 molecules per nm²", "what_changes": "the head", "about": "These values are gathered from the members' own records, and the series may have further members that aren't given here. A pair of members is compared in the methods that have both. The methods disagree on it if two put it in opposite orders, each by more than any stated margin, and it's otherwise too close to tell if one is within that margin. Signs are counted likewise. A percentage is null where the mean size is within the margin. Agreement between methods doesn't show that they're right.", "quantities": [{"quantity": "the energy of the equation, per molecule, in eV", "methods_and_checks": ["Plane-wave PAW DFT in VASP 6.6.1, at 0 K with no vibrations. rev-vdW-DF2 relaxed the structures, and r²SCAN+rVV10, optB88-vdW and BEEF-vdW are single points on those. These calculations missed our marks against measured monolayers, as their changes of work function are off by 69 to 87%, mostly too negative, and their energies are unchecked. A second, harder search of 55 random layers found a packing over 0.1 eV lower for 3 of them, by up to 0.3 eV (16%). It moved their changes of work function, which depend strongly on the packing, by about 0.14 eV (12%) on average, and by up to 1.6 eV."], "members": [{"member": "R–COOH → RCOO* + ½ H₂", "rev-vdW-DF2": -0.81, "r²SCAN+rVV10": -0.95, "optB88-vdW": -1.11, "BEEF-vdW": -0.38}, {"member": "R–C≡CH → RCC* + ½ H₂", "rev-vdW-DF2": -1.89, "r²SCAN+rVV10": -2.15, "optB88-vdW": -1.96, "BEEF-vdW": -1.22}, {"member": "R–NH₂ → RNH₂*", "rev-vdW-DF2": -1.72, "r²SCAN+rVV10": -1.89, "optB88-vdW": -1.96, "BEEF-vdW": -1.13}, {"member": "R–OH → RO* + ½ H₂", "rev-vdW-DF2": -0.28, "r²SCAN+rVV10": -0.35, "optB88-vdW": -0.57, "BEEF-vdW": 0.13}, {"member": "R–PO(OH)₂ → RPO₃* + H₂", "rev-vdW-DF2": -0.39, "r²SCAN+rVV10": -0.59, "optB88-vdW": -0.7, "BEEF-vdW": 0.17}, {"member": "R–PO(OH)₂ → RPO₃H* + ½ H₂", "rev-vdW-DF2": -1.44, "r²SCAN+rVV10": -1.67, "optB88-vdW": -1.83, "BEEF-vdW": -0.83}, {"member": "R–SH → RS* + ½ H₂", "rev-vdW-DF2": -2.22, "r²SCAN+rVV10": -2.39, "optB88-vdW": -2.38, "BEEF-vdW": -1.62}, {"member": "R–SO₃H → RSO₃* + ½ H₂", "rev-vdW-DF2": -1.05, "r²SCAN+rVV10": -1.24, "optB88-vdW": -1.41, "BEEF-vdW": -0.59}], "agreement": {"margin": 0.1, "all methods": {"on_each_member's_sign": {"agree": 6, "disagree": 2}, "on_each_pair's_order": {"agree": 26, "disagree": 0, "too_close_to_tell": 2}}, "r²SCAN+rVV10 against rev-vdW-DF2": {"on_each_member's_sign": {"agree": 8, "disagree": 0}, "on_each_pair's_order": {"agree": 28, "disagree": 0}, "mean_difference": -0.179, "mean_absolute_difference_as_percent_of_the_mean_size": 14.6, "mean_absolute_difference_in_changes_between_members_as_percent_of_their_mean_size": 7.8}, "optB88-vdW against rev-vdW-DF2": {"on_each_member's_sign": {"agree": 8, "disagree": 0}, "on_each_pair's_order": {"agree": 27, "disagree": 0, "too_close_to_tell": 1}, "mean_difference": -0.265, "mean_absolute_difference_as_percent_of_the_mean_size": 21.6, "mean_absolute_difference_in_changes_between_members_as_percent_of_their_mean_size": 14.3}, "BEEF-vdW against rev-vdW-DF2": {"on_each_member's_sign": {"agree": 6, "disagree": 2}, "on_each_pair's_order": {"agree": 26, "disagree": 0, "too_close_to_tell": 2}, "mean_difference": 0.541, "mean_absolute_difference_as_percent_of_the_mean_size": 44.2, "mean_absolute_difference_in_changes_between_members_as_percent_of_their_mean_size": 13.1}}}, {"quantity": "the change of work function, in eV", "methods_and_checks": ["Plane-wave PAW DFT in VASP 6.6.1, at 0 K with no vibrations. rev-vdW-DF2 relaxed the structures, and r²SCAN+rVV10, optB88-vdW and BEEF-vdW are single points on those. These calculations missed our marks against measured monolayers, as their changes of work function are off by 69 to 87%, mostly too negative, and their energies are unchecked. A second, harder search of 55 random layers found a packing over 0.1 eV lower for 3 of them, by up to 0.3 eV (16%). It moved their changes of work function, which depend strongly on the packing, by about 0.14 eV (12%) on average, and by up to 1.6 eV."], "members": [{"member": "R–COOH → RCOO* + ½ H₂", "rev-vdW-DF2": -1.84, "r²SCAN+rVV10": -1.83, "optB88-vdW": -1.78, "BEEF-vdW": -1.66}, {"member": "R–C≡CH → RCC* + ½ H₂", "rev-vdW-DF2": -2.35, "r²SCAN+rVV10": -2.37, "optB88-vdW": -2.32, "BEEF-vdW": -2.18}, {"member": "R–NH₂ → RNH₂*", "rev-vdW-DF2": -3.16, "r²SCAN+rVV10": -3.21, "optB88-vdW": -3.15, "BEEF-vdW": -3.09}, {"member": "R–OH → RO* + ½ H₂", "rev-vdW-DF2": -1.11, "r²SCAN+rVV10": -1.01, "optB88-vdW": -1.05, "BEEF-vdW": -0.91}, {"member": "R–PO(OH)₂ → RPO₃* + H₂", "rev-vdW-DF2": -1.44, "r²SCAN+rVV10": -1.34, "optB88-vdW": -1.39, "BEEF-vdW": -1.21}, {"member": "R–PO(OH)₂ → RPO₃H* + ½ H₂", "rev-vdW-DF2": -1.8, "r²SCAN+rVV10": -1.76, "optB88-vdW": -1.76, "BEEF-vdW": -1.62}, {"member": "R–SH → RS* + ½ H₂", "rev-vdW-DF2": -2.1, "r²SCAN+rVV10": -2.08, "optB88-vdW": -2.07, "BEEF-vdW": -1.94}, {"member": "R–SO₃H → RSO₃* + ½ H₂", "rev-vdW-DF2": -0.26, "r²SCAN+rVV10": -0.18, "optB88-vdW": -0.21, "BEEF-vdW": -0.07}], "agreement": {"margin": 0.3, "all methods": {"on_each_member's_sign": {"agree": 7, "disagree": 0, "too_close_to_tell": 1}, "on_each_pair's_order": {"agree": 23, "disagree": 0, "too_close_to_tell": 5}}, "r²SCAN+rVV10 against rev-vdW-DF2": {"on_each_member's_sign": {"agree": 7, "disagree": 0, "too_close_to_tell": 1}, "on_each_pair's_order": {"agree": 24, "disagree": 0, "too_close_to_tell": 4}, "mean_difference": 0.035, "mean_absolute_difference_as_percent_of_the_mean_size": 3.0, "mean_absolute_difference_in_changes_between_members_as_percent_of_their_mean_size": 6.6}, "optB88-vdW against rev-vdW-DF2": {"on_each_member's_sign": {"agree": 7, "disagree": 0, "too_close_to_tell": 1}, "on_each_pair's_order": {"agree": 24, "disagree": 0, "too_close_to_tell": 4}, "mean_difference": 0.0413, "mean_absolute_difference_as_percent_of_the_mean_size": 2.3, "mean_absolute_difference_in_changes_between_members_as_percent_of_their_mean_size": 2.0}, "BEEF-vdW against rev-vdW-DF2": {"on_each_member's_sign": {"agree": 7, "disagree": 0, "too_close_to_tell": 1}, "on_each_pair's_order": {"agree": 23, "disagree": 0, "too_close_to_tell": 5}, "mean_difference": 0.173, "mean_absolute_difference_as_percent_of_the_mean_size": 9.8, "mean_absolute_difference_in_changes_between_members_as_percent_of_their_mean_size": 4.8}}}]}